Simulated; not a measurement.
{"formula": "La4Te3S4", "space_group": "C2/m", "property": "infrared spectrum", "method": {"name": "r²SCAN+rVV10, from the harmonic vibrations at Γ and the Born charges, with the response to a field in r²SCAN", "program": "dft", "known_error": "In our tests of r²SCAN on 200 measured infrared and Raman lines of 41 crystals, half of the frequencies were within 1.6% and nine in ten within 7%, soft ones worst, but no intensity was compared with a measurement."}, "notes": ["By symmetry, the optical modes are 7Ag + 8Bg, seen in Raman spectra alone; and 6Au + 9Bu, seen in infrared spectra alone.", "Only a few kinds of bond are examined in naming a mode's motion, so it may also stretch others.", "The lines are at their harmonic, transverse frequencies. Stability away from Γ wasn't calculated. Intensities are areas, averaged over directions and for a mole of the formula as it's written. A relative one has the largest as 100, and is null where symmetry forbids the line. Brackets give the direction of the field that is absorbed. Only the main shares of the kinetic energy are given.", "The values leave out spin–orbit coupling.", "The remaining notes are on the crystal's structure and ground state.", "The gap in r²SCAN+rVV10 is typically 20 to 30% too narrow, by our tests."], "caution": "Some of these results are doubtful; see the notes after them.", "values": {"infrared_active_lines": 15, "strongest_line_cm-1": 234, "its_intensity_km_per_mol": 1682, "total_intensity_km_per_mol": 4517, "highest_polar_longitudinal_frequency_cm-1": 301, "lines": [{"frequency_cm-1": 5, "symmetry": "Bu (⊥ b)", "relative_intensity": 3, "raman_active": false, "kinetic_energy": "Te 93%"}, {"frequency_cm-1": 62, "symmetry": "Bu (⊥ b)", "relative_intensity": 0, "raman_active": false, "kinetic_energy": "Te 70%, La 24%"}, {"frequency_cm-1": 69, "symmetry": "Ag", "relative_intensity": null, "raman_active": true, "kinetic_energy": "Te 99%"}, {"frequency_cm-1": 73, "symmetry": "Bu (⊥ b)", "relative_intensity": 2, "raman_active": false, "kinetic_energy": "Te 71%, La 25%"}, {"frequency_cm-1": 75, "symmetry": "Bg", "relative_intensity": null, "raman_active": true, "kinetic_energy": "Te 94%"}, {"frequency_cm-1": 78, "symmetry": "Au (∥ b)", "relative_intensity": 0, "raman_active": false, "kinetic_energy": "La 52%, Te 42%"}, {"frequency_cm-1": 83, "symmetry": "Bu (⊥ b)", "relative_intensity": 8, "raman_active": false, "kinetic_energy": "La 65%, Te 30%"}, {"frequency_cm-1": 85, "symmetry": "Au (∥ b)", "relative_intensity": 5, "raman_active": false, "kinetic_energy": "La 48%, Te 45%"}, {"frequency_cm-1": 87, "symmetry": "Bg", "relative_intensity": null, "raman_active": true, "kinetic_energy": "La 96%"}, {"frequency_cm-1": 91, "symmetry": "Bg", "relative_intensity": null, "raman_active": true, "kinetic_energy": "La 90%"}, {"frequency_cm-1": 94, "symmetry": "Bg", "relative_intensity": null, "raman_active": true, "kinetic_energy": "La 95%"}, {"frequency_cm-1": 96, "symmetry": "Ag", "relative_intensity": null, "raman_active": true, "kinetic_energy": "La 86%"}, {"frequency_cm-1": 125, "symmetry": "Au (∥ b)", "relative_intensity": 13, "raman_active": false, "kinetic_energy": "Te 71%, La 28%"}, {"frequency_cm-1": 125, "symmetry": "Bu (⊥ b)", "relative_intensity": 4, "raman_active": false, "kinetic_energy": "Te 63%, La 35%"}, {"frequency_cm-1": 146, "symmetry": "Ag", "relative_intensity": null, "raman_active": true, "kinetic_energy": "La 88%"}, {"frequency_cm-1": 151, "symmetry": "Au (∥ b)", "relative_intensity": 0, "raman_active": false, "kinetic_energy": "La 92%"}, {"frequency_cm-1": 155, "symmetry": "Ag", "relative_intensity": null, "raman_active": true, "kinetic_energy": "La 88%"}, {"frequency_cm-1": 180, "symmetry": "Ag", "relative_intensity": null, "raman_active": true, "kinetic_energy": "Te 88%", "motion": "stretches Te–Te"}, {"frequency_cm-1": 188, "symmetry": "Ag", "relative_intensity": null, "raman_active": true, "kinetic_energy": "S 90%", "motion": "stretches La–S"}, {"frequency_cm-1": 193, "symmetry": "Au (∥ b)", "relative_intensity": 0, "raman_active": false, "kinetic_energy": "S 83%, La 17%", "motion": "stretches La–S"}, {"frequency_cm-1": 196, "symmetry": "Bu (⊥ b)", "relative_intensity": 41, "raman_active": false, "kinetic_energy": "S 90%", "motion": "stretches La–S"}, {"frequency_cm-1": 200, "symmetry": "Bg", "relative_intensity": null, "raman_active": true, "kinetic_energy": "S 98%", "motion": "stretches La–S"}, {"frequency_cm-1": 204, "symmetry": "Bu (⊥ b)", "relative_intensity": 40, "raman_active": false, "kinetic_energy": "S 90%", "motion": "stretches La–S"}, {"frequency_cm-1": 205, "symmetry": "Ag", "relative_intensity": null, "raman_active": true, "kinetic_energy": "S 78%, La 19%", "motion": "stretches La–S"}, {"frequency_cm-1": 231, "symmetry": "Au (∥ b)", "relative_intensity": 51, "raman_active": false, "kinetic_energy": "S 86%", "motion": "stretches La–S"}, {"frequency_cm-1": 234, "symmetry": "Bu (⊥ b)", "relative_intensity": 100, "raman_active": false, "kinetic_energy": "S 81%, La 19%", "motion": "stretches La–S"}, {"frequency_cm-1": 236, "symmetry": "Bg", "relative_intensity": null, "raman_active": true, "kinetic_energy": "S 95%", "motion": "stretches La–S"}, {"frequency_cm-1": 279, "symmetry": "Bg", "relative_intensity": null, "raman_active": true, "kinetic_energy": "S 95%", "motion": "stretches La–S"}, {"frequency_cm-1": 298, "symmetry": "Bu (⊥ b)", "relative_intensity": 0, "raman_active": false, "kinetic_energy": "S 97%", "motion": "stretches La–S"}, {"frequency_cm-1": 300, "symmetry": "Bg", "relative_intensity": null, "raman_active": true, "kinetic_energy": "S 97%", "motion": "stretches La–S"}]}, "structure": {"cell": {"a": 7.026, "b": 14.578, "c": 7.009, "beta": 100.59}, "sites": [["La", "8j", 0.2425, 0.3416, 0.7464], ["Te", "2a", 0, 0, 0], ["Te", "4i", 0.3696, 0, 0.6298], ["S", "4g", 0, 0.2759, 0], ["S", "4h", 0, 0.2184, 0.5]], "relaxed_in": "r²SCAN+rVV10", "starting_structure": "a guess, made by putting other elements into another crystal's structure, and relaxing or resizing it with learned potentials"}, "ground_state": {"method": "r²SCAN+rVV10", "program": "dft", "energy_above_hull_meV_per_atom": 28, "magnetic_order": "none"}, "notes_on_the_results": {"notes": ["The Born charges, as means over directions and each element's atoms, are 4.00 for La, −1.64 for Te and −2.77 for S. A line's dipole needn't follow from the mean Born charges, since their principal values run from −3.40 to 0.42 for Te and from −3.32 to −2.26 for S.", "The polar mode at 5 cm⁻¹ is so soft that a small error in the forces would move it far.", "The lowest vibration at Γ, at 5 cm⁻¹, is too near zero to tell whether the crystal would distort."]}, "run_times": {"this_property": ["r²SCAN+rVV10 finite-difference Γ-point phonons with their ground state (11 atoms, 45 k-points): 69 s on 16 vCPUs (AMD EPYC).", "r²SCAN DFPT permittivity and Born charges with their ground state (11 atoms, 45 k-points, further k-points of its own for the field's response): 39 s on 16 vCPUs (AMD EPYC).", "Together these used 29 vCPU-minutes."]}}